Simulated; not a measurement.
{"formula": "La3Pt2Sn4", "space_group": "C2/m", "property": "Bader charges", "method": {"name": "r²SCAN, with Bader's analysis of the density", "program": "our DFT code", "known_error": "In our tests on over 100 crystals, our DFT code's and VASP's mean charges of an element differed by 0.01 e in the median, and by about 0.3 e at most, in perchlorates, where our DFT code's match a calculation with all the electrons."}, "notes": ["Sites are numbered by element in the order of the structure's list, and are given only where an element's atoms differ by 0.05 e or more.", "A Bader charge is not an oxidation state: in a salt it's usually smaller, and in an alloy it also counts how the atoms share the space.", "Our own script averages the atoms' charges, and gives any maximum of the density on a bond between two like atoms of a non-metal or metalloid to those atoms.", "Electrons between the atoms, as in an electride, count as an atom's unless the density has a maximum there.", "The values leave out spin–orbit coupling."], "structure": {"cell": {"a": 11.959, "b": 4.7, "c": 9, "beta": 102.78}, "sites": [["La", "2a", 0, 0, 0], ["La", "4i", 0.3431, 0, 0.3429], ["Pt", "4i", 0.4084, 0, 0.7293], ["Sn", "4i", 0.0676, 0, 0.3868], ["Sn", "4i", 0.2675, 0, 0.9143]], "relaxed_in": "r²SCAN", "starting_structure": "a guess, made by putting other elements into a known structure and scaling its cell"}, "values": {"mean_charges_e": {"La": 1.58, "Pt": -1.46, "Sn": -0.46}, "charges_of_unlike_sites_e": {"La1": 1.62, "La2": 1.56, "Sn1": -0.35, "Sn2": -0.56}, "mean_basin_volumes_Å3": {"La": 23.8, "Pt": 29.7, "Sn": 29.0}}, "ground_state": {"method": "r²SCAN", "program": "our DFT code", "energy_above_hull_meV_per_atom": 36, "magnetic_order": "none"}, "run_times": {"this_property": ["Our DFT code, r²SCAN single point with Bader charges (9 atoms, 432 k-points): 17 s on 16 vCPUs (AMD EPYC)."]}}